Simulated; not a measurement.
{"material": "Pbca HfO₂(010) on P2₁/c Sr₂B₂O₅(101)", "family": "junctions of semiconductors and insulators", "design": {"substrate": "Sr2B2O5", "film": "HfO2 Pbca", "fit": 1}, "method": "One abrupt interface between two stoichiometric slabs in vacuum, at 0 K, with the film strained to the substrate. Indices are on the axes of each space group's standard setting. Each crystal was relaxed beforehand in r²SCAN+rVV10 in VASP. The learned potential PET-MAD ranked its faces and endings, and with D3 chose the arrangement, and but for magnetic metals and some other magnets set the film's thinning and inner displacements and each slab's far face, which DFT holds as they are. r²SCAN+rVV10 in our DFT code (PAW, 480 eV, dipole correction) relaxed up to 6 Å on each side of the interface, and the same atoms of each slab alone, for up to three pairs of endings. The values are those of the pair with the highest work of separation less the cost of its two cuts, which is the potential's less what the bare slabs gain in DFT. That pair's bare film is then compared, by its shape, with a table, made once beforehand, of the substrates that this library's calculations relaxed for the same cut of its face. Here the most like of them lies clearly above the lowest in a cell that tiles this one, of those with no more paired anions. So the film is also started from that lowest slab, strained to fit, and relaxed and run in the same way as the search's. It ends 0.15 J/m² lower, so the work of separation, the film's bare levels and the dipole are that film's. The field that carries the film's band edges to the interface in the joined cell is still fitted with the search's own film. Band edges are those of the unstrained bulk crystals in HSE06, plus any spin–orbit shift, lined up by the atoms' potentials in each slab's middle, and followed to the interface along any field there. The spin–orbit shifts of Sr₂B₂O₅ and HfO₂ are from r²SCAN in VASP.", "check_against_measurements": {"summary": "The valence offsets were compared with published measurements on 103 pairs, whatever face was measured, and the conduction offsets on 40, many of them derived from measured gaps. They were 0.91 and 0.93 eV off (root mean square). Half of the valence offsets were within 0.38 eV, but 19 missed by over 1 eV, and the worst by 3.9 eV. Sorted afterwards, those with a face that is said to be made neutral by a partly filled plane, or with a warning of a field, did no better than predicting no change, and those with a gap of over 6 eV were about 1.2 eV off. The work and the dipole are unchecked. About a fifth of the library was added after this comparison: most of its magnets, ordered alloys and semimetals, every crystal of over 24 atoms, and those with Pr, Nd or a noble gas.", "properties": {"valence offset": {"bar": "missed, with a mean error in a change of 0.92 eV, against a bar of 0.35 and 1.76 for predicting no change", "least_change_taken_as_resolved": "0.95 eV"}, "conduction offset": {"bar": "missed, with a mean error in a change of 0.70 eV, against a bar of 0.35 and 1.42 for predicting no change", "least_change_taken_as_resolved": "0.95 eV"}}}, "warnings": ["Only those faces of Sr₂B₂O₅ that have small cells were tried, so it may have one of lower energy.", "Nothing tests how far the two crystals would react in time, or whether this interface could be grown. Other faces, endings or oxygen contents can give very different values."], "caution": "Some of these results are doubtful; see the notes after them.", "substrate": {"formula": "Sr2B2O5", "space_group": "P2_1/c", "lattice_lengths_A": [7.723, 5.335, 11.824], "face": "(101)", "cells_in_the_ending": 1, "outer_planes_before_relaxing": "Sr₂, B₄O₇ at 1.4 Å, O₃ at 1.7 Å, Sr₂ at 2.9 Å (the cut goes through a plane of Sr₃, and leaves it partly filled, with Sr₂)", "on_the_relaxed_bare_face": "each element's outermost atom lies at a depth of 0.0 Å for Sr, 0.7 Å for O and 0.9 Å for B", "hse06_gap_eV": 6.17, "r2scan_rvv10_gap_without_spin_orbit_coupling_eV": 4.93, "spin_orbit_coupling_included": true, "bare_ionisation_energy_eV": 4.39, "bare_electron_affinity_eV": -1.78}, "film": {"formula": "HfO2", "space_group": "Pbca", "lattice_lengths_A": [5.037, 9.968, 5.214], "face": "(010)", "cells_in_the_ending": 1, "outer_planes_before_relaxing": "O₂, Hf₂ at 0.9 Å, O₂ at 1.8 Å, O₂ at 2.3 Å", "on_the_relaxed_bare_face": "each element's outermost atom lies at a depth of 0.0 Å for O and 1.0 Å for Hf", "note": "The lattice lengths are the unstrained crystal's, and the bare levels the strained film's.", "hse06_gap_eV": 5.99, "r2scan_rvv10_gap_without_spin_orbit_coupling_eV": 4.88, "spin_orbit_coupling_included": true, "bare_ionisation_energy_eV": 8.76, "bare_electron_affinity_eV": 2.77}, "fit": "3 cells of HfO₂(010) on 1 of Sr₂B₂O₅(101), with [001] along [010], in 77.4 Å² and 252 atoms; the film is strained by +2.3% and −4.0% in the plane and +0.4% along its normal", "values": {"valence_offset_eV": 0.81, "conduction_offset_eV": 0.63, "work_of_separation_J_per_m2": 1.28, "shortest_distance_across_A": 1.5, "interface_dipole_eV": 5.18, "alignment": "staggered (type II), with the lower conduction edge in Sr₂B₂O₅ and the higher valence edge in HfO₂"}, "standard_errors": {}, "definitions": {"valence_offset_eV": "The film's valence edge less the substrate's.", "conduction_offset_eV": "The film's conduction edge less the substrate's.", "work_of_separation_J_per_m2": "The energy to part the interface into two relaxed slabs, with the film still strained.", "shortest_distance_across_A": "The shortest distance between an atom of the substrate and one of the film.", "interface_dipole_eV": "How far joining raises the film's levels against the substrate's, from where a common vacuum level puts them."}, "search": ["the learned potential PET-MAD, with D3's dispersion, relaxed 32 placings, and has a work of separation of 1.45 J/m² for this one, against its own bare slabs", "Sr₂B₂O₅ ends, before relaxing and in one cell of its face, in Sr₂, B₄O₇ at 1.4 Å, O₃ at 1.7 Å, Sr₂ at 2.9 Å (the cut goes through a plane of Sr₃, and leaves it partly filled, with Sr₂)", "HfO₂ ends, before relaxing and in one cell of its face, in O₂, Hf₂ at 0.9 Å, O₂ at 1.8 Å, O₂ at 2.3 Å"], "other_endings": [], "bonding": "shortest distance across 1.50 Å (O–B, the film's atom first); contacts within 1.17 times their covalent radii and 0.7 Å of both atoms' shortest: O–B 1.3 per nm² at 1.50 Å, Hf–O 6.5 per nm² at 2.09–2.26 Å, O–Sr 6.5 per nm² at 2.22–2.94 Å", "structure": {"cell_A": [[5.335, 0.0, 0.0], [0.0, 14.506, 0.0], [0.0, 0.0, 51.2]], "symbols": "Sr Sr O O O B O B O B O O B O O O Sr Sr Sr Sr O O O B O O B B O O B O O O Sr Sr Sr Sr O O O B O O B B O O B O O O Sr Sr Sr Sr O O O B O B O B O O B O O O Sr Sr Sr Sr O O O B O O B B O O B O O O Sr Sr Sr Sr O O O B O O B B O O B O O O Sr Sr O O Hf Hf O O O O Hf Hf O O O O Hf Hf O O O O Hf Hf O O O O Hf Hf O O O O Hf Hf O O O O Hf Hf O O O O Hf Hf O O O O Hf Hf O O O O Hf Hf O O O O Hf Hf O O O O Hf Hf O O O O Hf Hf O O O O Hf Hf O O O O Hf Hf O O O O Hf Hf O O O O Hf Hf O O O O Hf Hf O O O O Hf Hf O O O O Hf Hf O O O O Hf Hf O O O O Hf Hf O O O O Hf Hf O O O O Hf Hf O O", "substrate_atoms": 108, "positions_from_the_learned_potential_A": [[2.32, 1.51, 6.73], [0.43, 8.92, 6.82], [4.33, 10.72, 7.49], [3.53, 14.15, 7.5], [3.63, 3.14, 7.7], [4.85, 14.01, 7.7], [3.29, 5.43, 8.01], [0.07, 11.4, 7.94], [4.11, 7.59, 7.7], [3.02, 6.79, 7.85], [1.24, 10.74, 8.23], [0.1, 12.79, 8.12], [2.72, 4.13, 7.92], [0.41, 0.54, 7.63], [1.4, 3.88, 8.03], [1.78, 7.34, 7.98], [3.05, 9.41, 9.2], [5.21, 2.28, 9.35], [0.22, 5.84, 9.28], [2.19, 13.26, 9.43], [3.58, 0.94, 10.63], [4.2, 4.12, 10.74], [4.8, 7.73, 10.75], [2.86, 4.1, 10.88], [4.76, 10.04, 10.96], [3.78, 12.13, 10.86], [2.36, 1.45, 10.84], [4.96, 11.45, 10.98], [1.22, 0.7, 10.83], [2.11, 2.86, 10.95], [0.22, 8.84, 10.97], [2.05, 5.19, 11.03], [1.56, 8.9, 11.14], [0.8, 12.05, 11.22], [4.85, 14.07, 12.24], [2.91, 7.13, 12.39], [2.43, 10.83, 12.55], [0.48, 3.89, 12.69], [4.52, 5.9, 13.79], [3.74, 9.05, 13.84], [3.18, 12.74, 13.95], [5.09, 9.1, 13.99], [3.22, 0.55, 14.0], [4.2, 2.66, 14.01], [0.37, 6.5, 14.01], [3.04, 1.96, 14.07], [1.54, 5.8, 14.07], [0.55, 7.91, 14.08], [2.42, 13.86, 14.08], [0.51, 10.23, 14.13], [1.07, 13.92, 14.24], [1.85, 2.56, 14.29], [3.15, 4.57, 15.38], [5.09, 12.13, 15.53], [0.24, 1.34, 15.69], [2.19, 8.9, 15.84], [3.49, 10.91, 16.93], [4.26, 14.05, 16.98], [4.83, 3.24, 17.09], [2.92, 14.11, 17.14], [4.78, 5.56, 17.14], [2.3, 11.51, 17.15], [3.8, 7.67, 17.15], [4.96, 6.97, 17.21], [1.13, 10.8, 17.21], [2.12, 12.92, 17.22], [0.25, 4.37, 17.23], [2.16, 0.73, 17.27], [1.6, 4.42, 17.38], [0.82, 7.57, 17.43], [4.85, 9.58, 18.53], [2.91, 2.64, 18.67], [2.43, 6.34, 18.84], [0.48, 13.91, 18.98], [4.58, 1.38, 19.86], [3.76, 4.53, 20.07], [3.14, 8.44, 19.99], [5.07, 4.55, 20.38], [3.09, 10.79, 20.04], [4.32, 12.71, 20.83], [0.4, 2.0, 20.16], [3.13, 12.04, 20.7], [1.57, 1.31, 20.28], [0.58, 3.4, 20.22], [2.39, 9.55, 20.26], [0.42, 5.6, 20.92], [1.06, 9.57, 20.56], [2.01, 12.57, 21.28], [3.24, 0.45, 21.73], [4.91, 7.88, 21.69], [0.42, 11.0, 22.49], [2.27, 4.08, 22.09], [3.18, 6.37, 22.41], [3.69, 9.7, 22.77], [0.25, 13.22, 24.17], [2.8, 9.26, 23.8], [0.06, 0.76, 22.95], [4.19, 2.71, 22.49], [2.29, 6.82, 23.36], [5.15, 2.13, 23.25], [1.75, 5.85, 24.19], [1.82, 8.12, 23.37], [0.76, 14.46, 23.89], [1.96, 10.39, 24.29], [2.03, 0.33, 24.18], [0.59, 2.86, 24.12], [4.92, 5.0, 23.53], [3.17, 12.37, 23.59], [1.79, 10.97, 44.46], [0.59, 8.56, 44.47], [0.19, 10.25, 43.51], [2.19, 7.83, 43.51], [3.73, 9.09, 42.68], [3.98, 6.67, 42.68], [1.19, 9.16, 42.09], [1.19, 11.58, 42.09], [4.96, 7.92, 41.24], [2.76, 10.34, 41.24], [3.18, 7.38, 40.32], [4.54, 9.8, 40.32], [1.88, 9.81, 39.46], [0.49, 7.39, 39.45], [0.04, 10.35, 38.53], [2.33, 7.94, 38.53], [3.79, 11.53, 37.62], [3.92, 9.11, 37.62], [1.25, 6.71, 37.14], [1.13, 9.13, 37.14], [5.0, 7.88, 36.23], [2.71, 10.3, 36.23], [3.16, 8.43, 35.31], [4.54, 10.85, 35.31], [1.87, 10.85, 34.45], [0.5, 8.43, 34.45], [0.04, 10.3, 33.53], [2.33, 7.88, 33.53], [3.79, 9.13, 32.61], [3.92, 6.71, 32.62], [1.25, 9.11, 32.14], [1.13, 11.52, 32.14], [5.0, 7.94, 31.22], [2.71, 10.35, 31.22], [3.15, 7.39, 30.3], [4.54, 9.8, 30.3], [1.88, 9.78, 29.45], [0.48, 7.38, 29.41], [0.08, 10.35, 28.53], [2.29, 7.92, 28.51], [3.88, 11.56, 27.74], [3.85, 9.15, 27.58], [1.24, 6.69, 27.07], [1.12, 9.11, 27.06], [4.91, 7.92, 26.29], [2.81, 10.45, 26.21], [3.47, 8.76, 25.05], [4.55, 11.06, 25.27], [1.79, 1.3, 44.46], [0.59, 13.39, 44.47], [0.19, 0.58, 43.51], [2.19, 12.67, 43.51], [3.73, 13.92, 42.68], [3.98, 11.5, 42.68], [1.19, 14.0, 42.09], [1.19, 1.91, 42.09], [4.96, 12.76, 41.24], [2.76, 0.67, 41.24], [3.18, 12.22, 40.32], [4.54, 0.13, 40.32], [1.88, 0.14, 39.46], [0.49, 12.23, 39.45], [0.04, 0.68, 38.53], [2.33, 12.77, 38.53], [3.79, 1.85, 37.62], [3.92, 13.94, 37.62], [1.25, 11.55, 37.14], [1.13, 13.96, 37.14], [5.0, 12.72, 36.23], [2.71, 0.63, 36.23], [3.16, 13.26, 35.31], [4.54, 1.18, 35.31], [1.87, 1.18, 34.45], [0.5, 13.26, 34.45], [0.04, 0.63, 33.53], [2.33, 12.72, 33.53], [3.79, 13.96, 32.61], [3.92, 11.55, 32.62], [1.25, 13.94, 32.14], [1.13, 1.85, 32.14], [5.0, 12.77, 31.22], [2.71, 0.68, 31.22], [3.16, 12.24, 30.33], [4.56, 0.17, 30.34], [1.87, 0.15, 29.47], [0.54, 12.2, 29.49], [0.05, 0.71, 28.55], [2.34, 12.79, 28.53], [3.84, 1.89, 27.62], [3.9, 13.99, 27.73], [1.26, 11.54, 27.17], [1.08, 13.96, 27.21], [4.99, 12.74, 26.28], [2.74, 0.49, 26.21], [2.99, 12.99, 25.75], [4.53, 0.96, 25.43], [1.79, 6.14, 44.46], [0.59, 3.72, 44.47], [0.19, 5.41, 43.51], [2.19, 3.0, 43.51], [3.73, 4.25, 42.68], [3.98, 1.83, 42.68], [1.19, 4.32, 42.09], [1.19, 6.74, 42.09], [4.96, 3.09, 41.24], [2.76, 5.51, 41.24], [3.18, 2.55, 40.32], [4.54, 4.97, 40.32], [1.88, 4.98, 39.46], [0.49, 2.56, 39.45], [0.04, 5.52, 38.53], [2.33, 3.1, 38.53], [3.79, 6.69, 37.62], [3.92, 4.27, 37.62], [1.25, 1.87, 37.14], [1.13, 4.29, 37.14], [5.0, 3.05, 36.23], [2.71, 5.46, 36.23], [3.16, 3.59, 35.31], [4.54, 6.01, 35.31], [1.87, 6.01, 34.45], [0.5, 3.59, 34.45], [0.04, 5.47, 33.53], [2.33, 3.05, 33.53], [3.79, 4.29, 32.61], [3.92, 1.88, 32.62], [1.25, 4.27, 32.14], [1.13, 6.69, 32.14], [5.0, 3.1, 31.22], [2.71, 5.52, 31.22], [3.17, 2.57, 30.29], [4.54, 4.98, 30.28], [1.87, 4.99, 29.4], [0.51, 2.6, 29.42], [0.05, 5.47, 28.48], [2.35, 3.1, 28.49], [3.81, 6.73, 27.62], [3.88, 4.29, 27.57], [1.34, 1.83, 27.09], [1.08, 4.25, 26.99], [4.97, 2.86, 26.14], [2.76, 5.42, 26.16], [3.47, 3.79, 25.13], [4.32, 6.33, 25.24]], "relaxed_positions_A": [[2.32, 1.51, 6.73], [0.43, 8.92, 6.82], [4.33, 10.72, 7.49], [3.53, 14.15, 7.5], [3.63, 3.14, 7.7], [4.85, 14.01, 7.7], [3.29, 5.43, 8.01], [0.07, 11.4, 7.94], [4.11, 7.59, 7.7], [3.02, 6.79, 7.85], [1.24, 10.74, 8.23], [0.1, 12.79, 8.12], [2.72, 4.13, 7.92], [0.41, 0.54, 7.63], [1.4, 3.88, 8.03], [1.78, 7.34, 7.98], [3.05, 9.41, 9.2], [5.21, 2.28, 9.35], [0.22, 5.84, 9.28], [2.19, 13.26, 9.43], [3.58, 0.94, 10.63], [4.2, 4.12, 10.74], [4.8, 7.73, 10.75], [2.86, 4.1, 10.88], [4.76, 10.04, 10.96], [3.78, 12.13, 10.86], [2.36, 1.45, 10.84], [4.96, 11.45, 10.98], [1.22, 0.7, 10.83], [2.11, 2.86, 10.95], [0.22, 8.84, 10.97], [2.05, 5.19, 11.03], [1.56, 8.9, 11.14], [0.8, 12.05, 11.22], [4.85, 14.07, 12.24], [2.91, 7.13, 12.39], [2.43, 10.83, 12.55], [0.48, 3.89, 12.69], [4.52, 5.9, 13.79], [3.74, 9.05, 13.84], [3.18, 12.74, 13.95], [5.09, 9.1, 13.99], [3.22, 0.55, 14.0], [4.2, 2.66, 14.01], [0.37, 6.5, 14.01], [3.04, 1.96, 14.07], [1.54, 5.8, 14.07], [0.55, 7.91, 14.08], [2.42, 13.86, 14.08], [0.51, 10.23, 14.13], [1.07, 13.92, 14.24], [1.85, 2.56, 14.29], [3.15, 4.57, 15.38], [5.09, 12.13, 15.53], [0.24, 1.34, 15.69], [2.19, 8.9, 15.84], [3.49, 10.91, 16.93], [4.26, 14.05, 16.98], [4.83, 3.24, 17.09], [2.92, 14.11, 17.14], [4.78, 5.56, 17.14], [2.3, 11.51, 17.15], [3.8, 7.67, 17.15], [4.96, 6.97, 17.21], [1.13, 10.8, 17.21], [2.12, 12.92, 17.22], [0.25, 4.37, 17.23], [2.16, 0.73, 17.27], [1.6, 4.42, 17.38], [0.82, 7.57, 17.43], [4.85, 9.58, 18.53], [2.91, 2.64, 18.67], [2.43, 6.34, 18.84], [0.48, 13.91, 18.98], [4.58, 1.37, 19.83], [3.73, 4.52, 20.07], [3.11, 8.45, 19.96], [5.04, 4.55, 20.39], [3.1, 10.79, 20.02], [4.28, 12.71, 20.8], [0.39, 2.01, 20.14], [3.09, 12.05, 20.66], [1.57, 1.32, 20.27], [0.57, 3.41, 20.21], [2.38, 9.57, 20.24], [0.4, 5.6, 20.95], [1.04, 9.57, 20.55], [1.96, 12.59, 21.23], [3.24, 0.45, 21.69], [4.86, 7.89, 21.67], [0.38, 11.01, 22.5], [2.23, 4.03, 22.15], [3.14, 6.37, 22.41], [3.65, 9.71, 22.74], [0.29, 13.23, 24.11], [2.78, 9.28, 23.78], [0.07, 0.78, 22.9], [4.17, 2.71, 22.45], [2.26, 6.84, 23.35], [5.14, 2.14, 23.2], [1.75, 5.88, 24.22], [1.77, 8.14, 23.37], [0.76, 14.49, 23.83], [1.95, 10.42, 24.28], [2.04, 0.37, 24.12], [0.6, 2.88, 24.05], [4.92, 5.04, 23.5], [3.12, 12.39, 23.56], [1.82, 10.98, 44.41], [0.61, 8.56, 44.41], [0.21, 10.26, 43.46], [2.21, 7.84, 43.46], [3.75, 9.1, 42.62], [4.0, 6.68, 42.63], [1.21, 9.17, 42.03], [1.21, 11.59, 42.03], [4.98, 7.93, 41.18], [2.78, 10.35, 41.18], [3.2, 7.39, 40.26], [4.56, 9.81, 40.26], [1.91, 9.82, 39.4], [0.51, 7.4, 39.4], [0.07, 10.36, 38.48], [2.35, 7.95, 38.48], [3.82, 11.53, 37.56], [3.94, 9.12, 37.56], [1.27, 6.72, 37.08], [1.15, 9.14, 37.09], [5.02, 7.89, 36.17], [2.73, 10.31, 36.17], [3.19, 8.44, 35.25], [4.56, 10.86, 35.25], [1.9, 10.86, 34.39], [0.52, 8.44, 34.39], [0.07, 10.31, 33.47], [2.36, 7.89, 33.47], [3.82, 9.14, 32.56], [3.94, 6.72, 32.56], [1.27, 9.12, 32.08], [1.15, 11.53, 32.08], [5.02, 7.95, 31.16], [2.73, 10.36, 31.16], [3.17, 7.42, 30.25], [4.57, 9.82, 30.26], [1.91, 9.8, 29.38], [0.49, 7.41, 29.35], [0.09, 10.36, 28.49], [2.31, 7.93, 28.47], [3.9, 11.56, 27.68], [3.88, 9.16, 27.53], [1.26, 6.71, 27.02], [1.14, 9.14, 27.01], [4.93, 7.93, 26.24], [2.83, 10.46, 26.18], [3.46, 8.76, 25.02], [4.54, 11.08, 25.19], [1.82, 1.31, 44.41], [0.61, 13.4, 44.41], [0.21, 0.59, 43.46], [2.21, 12.68, 43.46], [3.75, 13.93, 42.62], [4.0, 11.51, 42.63], [1.21, 14.0, 42.03], [1.21, 1.92, 42.03], [4.98, 12.77, 41.18], [2.78, 0.68, 41.18], [3.2, 12.23, 40.26], [4.56, 0.14, 40.26], [1.91, 0.15, 39.4], [0.51, 12.24, 39.4], [0.07, 0.69, 38.48], [2.35, 12.78, 38.48], [3.82, 1.86, 37.56], [3.94, 13.95, 37.56], [1.27, 11.56, 37.08], [1.15, 13.97, 37.09], [5.02, 12.73, 36.17], [2.73, 0.64, 36.17], [3.19, 13.27, 35.25], [4.56, 1.18, 35.25], [1.9, 1.18, 34.39], [0.52, 13.27, 34.39], [0.07, 0.64, 33.47], [2.36, 12.73, 33.47], [3.82, 13.97, 32.56], [3.94, 11.56, 32.56], [1.27, 13.95, 32.08], [1.15, 1.86, 32.08], [5.02, 12.78, 31.16], [2.73, 0.69, 31.16], [3.18, 12.26, 30.27], [4.59, 0.19, 30.29], [1.9, 0.18, 29.41], [0.55, 12.23, 29.43], [0.07, 0.72, 28.5], [2.37, 12.8, 28.48], [3.86, 1.9, 27.56], [3.93, 14.01, 27.69], [1.28, 11.55, 27.12], [1.1, 13.98, 27.15], [5.01, 12.76, 26.22], [2.77, 0.52, 26.16], [3.02, 13.02, 25.7], [4.56, 0.98, 25.36], [1.82, 6.15, 44.41], [0.61, 3.73, 44.41], [0.21, 5.42, 43.46], [2.21, 3.01, 43.46], [3.75, 4.26, 42.62], [4.0, 1.84, 42.63], [1.21, 4.33, 42.03], [1.21, 6.75, 42.03], [4.98, 3.1, 41.18], [2.78, 5.52, 41.18], [3.2, 2.56, 40.26], [4.56, 4.97, 40.26], [1.91, 4.99, 39.4], [0.51, 2.57, 39.4], [0.07, 5.53, 38.48], [2.35, 3.11, 38.48], [3.82, 6.7, 37.56], [3.94, 4.28, 37.56], [1.27, 1.88, 37.08], [1.15, 4.3, 37.09], [5.02, 3.06, 36.17], [2.73, 5.47, 36.17], [3.19, 3.6, 35.25], [4.56, 6.02, 35.25], [1.9, 6.02, 34.39], [0.52, 3.6, 34.39], [0.07, 5.47, 33.47], [2.36, 3.06, 33.47], [3.82, 4.3, 32.56], [3.94, 1.89, 32.56], [1.27, 4.28, 32.08], [1.15, 6.7, 32.08], [5.02, 3.11, 31.16], [2.73, 5.53, 31.16], [3.18, 2.59, 30.24], [4.57, 5.0, 30.24], [1.9, 5.01, 29.33], [0.52, 2.63, 29.35], [0.07, 5.48, 28.43], [2.37, 3.11, 28.44], [3.83, 6.74, 27.57], [3.9, 4.3, 27.51], [1.36, 1.86, 27.03], [1.1, 4.26, 26.93], [4.99, 2.89, 26.1], [2.76, 5.44, 26.1], [3.49, 3.8, 25.06], [4.35, 6.35, 25.19]], "largest_force_eV_per_A": 0.046}, "notes_on_the_results": {"warnings": ["Sr₂B₂O₅'s bare levels, and so the dipole, are those of its partly filled plane, and may be far from a real surface's. So may the line-up, where the crystals hardly bond.", "The joined cell has rearranged, moving an atom of Sr in Sr₂B₂O₅ by 1.4 Å, and another search could end elsewhere.", "Alone, the slab of HfO₂ has rearranged, moving an atom of O by 1.8 Å. Its bare levels are that slab's, and the work is measured against it.", "The joined cell is the search's own, and wasn't started again from the lower bare film, so it may not be the lowest. A lower one would have a higher work, and could have another line-up and dipole.", "The comparison with measurements had each search's own bare slabs and joined cell, so it doesn't test a work that is found this way."]}, "run_times": ["structure search with the learned potential PET-MAD and D3 (252 atoms): 1,238 s on 16 vCPUs (AMD EPYC).", "r²SCAN+rVV10 potentials and edges of a bulk crystal in our DFT code, 2 runs (24 to 36 atoms): 8 to 12 s each on 16 vCPUs (AMD EPYC, Intel Xeon).", "HSE06 band edges of a bulk crystal in our DFT code, 2 runs (24 to 36 atoms): 25 to 28 s each on 60 vCPUs (AMD EPYC).", "r²SCAN+rVV10 relaxation of a slab in our DFT code, 3 runs (108 to 252 atoms): 84 to 4,284 s each on 16 vCPUs (AMD EPYC, Intel Xeon).", "r²SCAN+rVV10 single point of a slab in our DFT code, 3 runs (108 to 252 atoms): 47 to 812 s each on 16 vCPUs (AMD EPYC, Intel Xeon).", "r²SCAN+rVV10 relaxation of the film that starts from the table's slab in our DFT code (144 atoms): 775 s on 16 vCPUs (Intel Xeon).", "r²SCAN+rVV10 single point of the film that starts from the table's slab in our DFT code (144 atoms): 419 s on 16 vCPUs (Intel Xeon).", "HSE06 band edges of Sr₂B₂O₅, at listed points and over the zone, in our DFT code (36 atoms): 25 s on 16 vCPUs (AMD EPYC).", "HSE06 band edges of HfO₂, at listed points and over the zone, in our DFT code (24 atoms): 34 s on 16 vCPUs (AMD EPYC)."]}